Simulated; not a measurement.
{"film": "amorphous In–Zn oxide (In:Zn = 1:5)", "defect": "one added F", "series": "Added F atoms in amorphous In–Zn oxide (In:Zn = 1:5), from site to site", "method": "Plane-wave PAW DFT in our DFT code, at the one k-point (¼, ¼, ¼) and at the film's own fixed lattice. r²SCAN found the structures, with the middle of a smooth cutoff at 330 eV in the searches and then at 540 eV. HSE06, DD-PBE0 and HISS are single points at those structures, at 510 eV. DD-PBE0 has 1/ε∞ = 0.253 of exact exchange, by the film's calculated ε∞, and HISS is a double range-separated hybrid. An even number of electrons was relaxed without spin, and then tested for a lower magnetic state in r²SCAN, but not in the hybrids. \"HSE06, relaxed\" is no single point, but has each structure converged again in HSE06. At each charge DFT relaxed starting structures about the site. Where a first round of those gave a form of the wanted sort, with an even number of electrons, a learned potential proposed more. The lowest form of that sort was taken, which needn't be the lowest in the cell. Where hops were searched, it then settled, step by step, into any lower minimum that it reaches with its charge kept, either over less than 0.2 eV or, if that minimum is no hop away, by a way no higher than its lowest hop. The film wasn't annealed about it. Only the ion F⁻ was searched, between the film's atoms or in the place of an O that it pushes out. The first starts lay within about 3.5 Å of the chosen O, and were followed wherever they relaxed to. A hop moves the defect by over 1.5 Å, or changes which anions are bonded to each other. It keeps its charge all the way, and in r²SCAN has a barrier back of at least 0.15 eV. Ways on which the charge leaves for a band weren't aimed at, and don't count. A move of under 2.5 Å counts only if the ion both loses a metal and gains one. Changing places with an O was hardly searched. A hop may only cross the void that it's in, and leaving that can take several times as much, so the lowest doesn't show how mobile it is. A hop's barrier is r²SCAN's highest saddle over the start, with no zero-point energy or correction for images. Where it has several, those within 0.1 eV of that one were tested too, and some lower ones, as where its prefactor is large. Its rate adds the waiting time over any of them that lengthens the wait by a quarter or more in some method. An untested one may still be the slowest. A rate is along that one way, and counts no time in any minimum but the start. A hop's end may fall further. A single hop may be undone, so these aren't the activation energies of diffusion. Climbing-image nudged elastic bands (NEBs) ran towards the likeliest neighbouring minima. A saddle was sought at each hump, and any that converged was relaxed down both sides, until saddles, or NEBs with no hump, joined the two ends, or a few rounds had run. The lowest hops found are given, with each sort of end in turn. Rates are from harmonic transition-state theory with quantum modes and no thermal expansion, times Skodje and Truhlar's tunnelling factor for a parabolic barrier. A prefactor is one saddle's rate divided by exp(−barrier/kT), so it includes the zero-point energy, which the barrier leaves out. Every method's rate has r²SCAN's prefactor, in which any other mode within 15 cm⁻¹ of zero counts as 15. The modes are the whole cell's, at the lower cutoff. Structures and charges are r²SCAN's. A way that was still unjoined after a few rounds of NEBs was dropped, unless those put it under every joined hop, in which case more were run. In, Ga and Zn count as bonded to O, F or N within 2.65, 2.35 and 2.5 Å, and to Cl within 0.35 more. Two anions are bonded within 2.1 Å, or 2.3 with Cl. A metal's count of O leaves out an added O₂. Its bond to O is broken or made if it passes that length by 0.15 Å on both sides.", "film's_making": "The film is modelled by 6 cubic, periodic and stoichiometric cells of 150 atoms, with no surface and no hydrogen of their own. A learned potential cooled each from a melt, at 30 K/ps from 1,900 to 700 K, at no pressure. Most compositions were cooled more slowly, but those like this one then tend to crystallise. 2 more of this film's cells were dropped for beginning to crystallise. r²SCAN relaxed the cells to zero pressure, though a cube keeps a shear stress of about 1 GPa, and aged them: it put a vacancy (neutral, and +2) or a proton at each O, or a hydride beside each metal atom, relaxed, undid that and relaxed again, and kept any form that was over 0.04 eV lower with no O–O or metal–metal bond. A wider search can still find lower ones. A sputtered or ALD film isn't made so, and its structure may differ.", "known_errors": "At 14 sites of seven such defects in two compositions, r²SCAN's search was repeated with about twice the starts and paths. Two, of F and Cl in an O's place, found lower starts and hadn't ended. Of the others' 14 lowest barriers, eight stayed within 0.05 eV, and six fell, by 3 to 23%, so a lower hop is often missed. Converged again in cells four times as large, in r²SCAN at the lower cutoff, 13 barriers moved by 0.06 eV (root mean square; 4% of their mean), and one of them by about 20%. Another, which moves 26 atoms, didn't converge there. At the same structures, 94 r²SCAN barriers, none of them O₂'s, differed in VASP by 0.05 eV (root mean square; 4% of their mean), and the oxide ion's by 9%. Against the RPA at the same structures, 131 barriers of F, Cl, N₂ and the oxide ion differed by 8% in r²SCAN, 4% in HSE06, 5% in DD-PBE0 and 14% in HISS (root mean squares, over their mean of 1.3 eV). These defects' prefactors weren't tested, and nor was the harmonic approximation.", "lab_check": "We know of no measured barrier or rate that is surely this defect's, so these values are unchecked.", "cell": {"atoms": "In12 Zn60 O78", "side_Å": 12.18, "film's_density_g/cm³": 5.92}, "site": "cell 5, site 98, an O that was chosen at random, apart from its cell's others", "charges": [{"charge": "−1", "start": {"it_is": "a fluoride ion", "its_anions": [{"atom": "F", "its_metals_(and_how_many_O_each_has)": "In at 2.13 Å (5 O), In at 2.38 Å (5 O)", "Bader_charge_e": -0.81}]}, "search": "21 relaxations at neighbouring places, 36 NEBs and 29 saddles, some of which may be the same", "hops": [{"hop": "F moves to another place", "its_move_Å": 4.36, "its_metals": {"kept": "none", "lost": "In2", "gained": "InZn2"}, "saddles_on_the_way": 3, "film's_change": {"furthest_move": "F by 4.36 Å", "move_over_0.5_Å": "1 F, 5 O and 4 Zn", "bonds_broken": "7 Zn–O", "bonds_made": "1 In–O and 7 Zn–O"}, "saddle": {"its_unstable_mode_moves_most": "F", "its_anions": [{"atom": "F", "its_metals_(and_how_many_O_each_has)": "Zn at 1.94 Å (3 O), Zn at 2.16 Å (3 O), In at 2.21 Å (4 O), In at 2.60 Å (6 O)", "Bader_charge_e": -0.8}], "atoms_within_3.5_Å_of_the_moving_F_xyz": "F 0.00 0.00 0.00; Zn -0.94 1.66 0.35; Zn -1.66 -1.24 -0.62; In 1.55 0.85 -1.32; O 2.38 0.01 0.44; O -0.62 -2.31 0.59; O -2.47 0.54 0.07; In 1.51 -2.09 0.35; O 0.52 -0.43 -2.55; O 0.29 2.54 -0.91; O -0.09 0.24 2.96; Zn 1.81 0.23 2.43; Zn -0.66 -1.69 2.59; O 1.62 -1.83 2.48", "imaginary_wavenumber_cm⁻¹": 32}, "end": {"it_is": "a fluoride ion", "its_anions": [{"atom": "F", "its_metals_(and_how_many_O_each_has)": "Zn at 2.06 Å (3 O), In at 2.19 Å (4 O), Zn at 2.45 Å (4 O)", "Bader_charge_e": -0.82}]}, "end_over_the_start_eV": {"r²SCAN": 0.89, "HSE06": 1.0, "DD-PBE0": 1.01, "HISS": 1.31, "HSE06, relaxed": 1.0}, "barrier_eV": {"r²SCAN": 1.69, "HSE06": 1.75, "DD-PBE0": 1.75, "HISS": 1.85, "HSE06, relaxed": 1.75}, "barrier's_range_across_methods": {"eV": 0.16, "percent_of_their_mean": 9}, "zero-point_change_eV": -0.02, "rates": {"100 °C": {"prefactor_THz": 17.0, "log10_of_the_rate_per_second": {"r²SCAN": -9.6, "HSE06": -10.3, "DD-PBE0": -10.4, "HISS": -11.8, "HSE06, relaxed": -10.4}, "range_in_decades": 2.2}, "250 °C": {"prefactor_THz": 17.0, "log10_of_the_rate_per_second": {"r²SCAN": -3.0, "HSE06": -3.6, "DD-PBE0": -3.6, "HISS": -4.6, "HSE06, relaxed": -3.6}, "range_in_decades": 1.6}, "400 °C": {"prefactor_THz": 17.0, "log10_of_the_rate_per_second": {"r²SCAN": 0.6, "HSE06": 0.2, "DD-PBE0": 0.1, "HISS": -0.6, "HSE06, relaxed": 0.1}, "range_in_decades": 1.2}}}, {"hop": "F moves to another place", "its_move_Å": 7.68, "its_metals": {"kept": "none", "lost": "In2", "gained": "Zn4"}, "saddles_on_the_way": 3, "film's_change": {"furthest_move": "F by 7.68 Å", "move_over_0.5_Å": "1 F, 2 O and 3 Zn", "bonds_broken": "4 Zn–O", "bonds_made": "1 In–O and 3 Zn–O"}, "saddle": {"its_unstable_mode_moves_most": "F", "its_anions": [{"atom": "F", "its_metals_(and_how_many_O_each_has)": "Zn at 1.93 Å (3 O), Zn at 2.09 Å (4 O), Zn at 2.31 Å (4 O)", "Bader_charge_e": -0.8}], "atoms_within_3.5_Å_of_the_moving_F_xyz": "F 0.00 0.00 0.00; Zn -0.20 1.56 -1.12; Zn 0.22 -1.47 1.47; Zn -2.28 -0.37 0.01; O 0.98 0.31 2.15; O -1.61 0.43 -1.77; O 0.24 -2.26 -1.22; Zn 0.03 1.91 1.92; Zn -0.64 -1.18 -2.49; O -1.76 -1.81 1.30; Zn 2.61 0.22 1.12; O -0.30 2.98 0.26; O 2.93 0.04 -0.98; O 2.35 -1.84 1.10; In 2.28 -2.14 -1.06; O 1.05 2.41 -2.30", "imaginary_wavenumber_cm⁻¹": 102}, "end": {"it_is": "a fluoride ion", "its_anions": [{"atom": "F", "its_metals_(and_how_many_O_each_has)": "Zn at 2.08 Å (3 O), Zn at 2.15 Å (4 O), Zn at 2.27 Å (4 O), Zn at 2.46 Å (4 O)", "Bader_charge_e": -0.81}]}, "end_over_the_start_eV": {"r²SCAN": 0.37, "HSE06": 0.37, "DD-PBE0": 0.37, "HISS": 0.49, "HSE06, relaxed": 0.37}, "barrier_eV": {"r²SCAN": 2.24, "HSE06": 2.33, "DD-PBE0": 2.33, "HISS": 2.45, "HSE06, relaxed": 2.33}, "barrier's_range_across_methods": {"eV": 0.21, "percent_of_their_mean": 9}, "zero-point_change_eV": -0.01, "rates": {"100 °C": {"prefactor_THz": 29.0, "log10_of_the_rate_per_second": {"r²SCAN": -16.7, "HSE06": -18.0, "DD-PBE0": -18.1, "HISS": -19.6, "HSE06, relaxed": -18.0}, "range_in_decades": 2.9}, "250 °C": {"prefactor_THz": 30.0, "log10_of_the_rate_per_second": {"r²SCAN": -8.1, "HSE06": -8.9, "DD-PBE0": -9.0, "HISS": -10.1, "HSE06, relaxed": -8.9}, "range_in_decades": 2.1}, "400 °C": {"prefactor_THz": 31.0, "log10_of_the_rate_per_second": {"r²SCAN": -3.3, "HSE06": -3.9, "DD-PBE0": -4.0, "HISS": -4.9, "HSE06, relaxed": -3.9}, "range_in_decades": 1.6}}}], "barriers_of_the_other_hops_that_were_found,_in_r²SCAN_at_the_lower_cutoff_eV": [2.38, 2.4, 2.47]}], "note_on_the_runs": "A run of rough relaxations has up to four, with the time of all and the steps of the longest.", "run_times": ["rough r²SCAN relaxations of a search, in our DFT code, 6 runs (151 atoms): 141 to 701 s each on 4 vCPUs (AMD EPYC, Intel Xeon).", "rough r²SCAN bands, with their saddles and descents, in our DFT code, 36 runs (151 atoms): 168 to 3,888 s each on 4 vCPUs (AMD EPYC, AMD EPYC 9755, Intel Xeon).", "r²SCAN saddle search and single point, in our DFT code, 2 runs (151 atoms): 257 to 351 s each on 8 vCPUs (AMD EPYC 9755, Intel Xeon).", "single points in HSE06, DD-PBE0, HISS, with the search for lower states, in our DFT code, 4 runs (151 atoms): 34 to 56 s each on one H100.", "HSE06 saddle search and single point, in our DFT code, 2 runs (151 atoms): 24 to 26 s each on one H100.", "r²SCAN relaxation and single point, in our DFT code, 2 runs (151 atoms): 203 to 416 s each on 8 vCPUs (AMD EPYC 9755, Intel Xeon).", "HSE06 relaxation and single point, in our DFT code, 2 runs (151 atoms): 19 to 22 s each on one H100.", "the whole cell's rough r²SCAN force constants, by finite differences, in our DFT code, 3 runs (151 atoms): 145 to 178 s each on one H100."]}